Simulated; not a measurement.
{"formula": "RbAgAu2S2", "space_group": "C2/m", "property": "Bader charges", "method": {"name": "r²SCAN+rVV10, with Bader's analysis of the density", "program": "our DFT code", "known_error": "In our tests on over 100 crystals, our DFT code's and VASP's mean charges of an element differed by 0.01 e in the median, and by about 0.3 e at most, in perchlorates, where our DFT code's match a calculation with all the electrons."}, "notes": ["A Bader charge is not an oxidation state: in a salt it's usually smaller, and in an alloy it also counts how the atoms share the space.", "Our own script averages the atoms' charges, and gives any maximum of the density on a bond between two like atoms of a non-metal or metalloid to those atoms.", "The values leave out spin–orbit coupling.", "The remaining notes are on the crystal's structure and ground state.", "r²SCAN+rVV10 puts Cu's and Ag's filled d levels too high, so such a compound's gap is typically 0.6 to 1.1 eV too narrow, and can close.", "With spin–orbit coupling a gap in r²SCAN+rVV10 is usually too narrow, so it needn't be nearer the real one than the gap without."], "values": {"mean_charges_e": {"Rb": 0.84, "Ag": 0.33, "Au": -0.02, "S": -0.56}, "mean_basin_volumes_Å3": {"Rb": 28.2, "Ag": 22.9, "Au": 28.2, "S": 25.3}}, "structure": {"cell": {"a": 9.888, "b": 6.291, "c": 5.092, "beta": 93.63}, "sites": [["Rb", "2a", 0, 0, 0], ["Ag", "2d", 0, 0.5, 0.5], ["Au", "4f", 0.25, 0.25, 0.5], ["S", "4i", 0.3256, 0, 0.8134]], "relaxed_in": "r²SCAN+rVV10", "starting_structure": "a guess, made by putting other elements into another crystal's structure, and relaxing or resizing it with learned potentials"}, "ground_state": {"method": "r²SCAN+rVV10", "program": "our DFT code", "energy_above_hull_meV_per_atom": 5, "magnetic_order": "none"}, "run_times": {"this_property": ["Our DFT code, r²SCAN+rVV10 single point with Bader charges (6 atoms, 240 k-points): 28 s on 4 vCPUs (Intel Xeon)."]}}